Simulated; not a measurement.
{"material": "amorphous As₅₀Ga₇S₄₃", "family": "chalcogenide glasses", "design": {"Ge": 0, "As": 50, "Sb": 0, "Si": 0, "Ga": 7, "chalcogens": {"S": 100}}, "nominal_atomic_percent": {"As": 50, "Ga": 7, "S": 43.0}, "method": "One small cell of this glass, which a learned potential quenched from the melt. r²SCAN-D3 in the DFT code relaxed the atoms without spin, in a cell whose volume the potential had set, and HSE06 was run on the result. A gap lies between a cell's highest filled and lowest empty levels at Γ. The gap without tail states leaves about four orbitals per hundred atoms out of each band. The formation energy is from the elements' crystals, with no correction. The quench is many orders of magnitude faster than any real melt's, and the glass has no hydrogen or pores, so a deposited film may be denser or lighter. This composition may crystallise or unmix when it is really melted. In tests r²SCAN-D3 lowered the potential's resting cells by 20 to 75 meV/atom, so the potential's structures are approximate.", "check_against_measurements": "None of these values has been checked against measurements.", "atoms_in_the_cell": {"As": 40, "Ga": 6, "S": 34}, "shows_crystalline_order": false, "formation_energy_ev_per_atom": -0.137, "r2scan_gap_ev": 0.65, "r2scan_gap_without_tail_states_ev": 1.664, "hse06_gap_ev": 1.027, "hse06_gap_without_tail_states_ev": 2.143, "relaxation": {"converged": true, "steps": 13, "energy_change_ev": -1.241, "largest_force_left_ev_per_angstrom": 0.024}, "structure_from_the_learned_potential": {"cubic_cell_side_angstrom": 12.791, "positions_angstrom": {"As": [[12.483, 11.729, 3.024], [9.017, 0.618, 7.097], [3.354, 9.007, 7.933], [5.335, 6.426, 9.459], [3.266, 5.374, 12.657], [1.611, 4.101, 9.898], [1.713, 10.627, 9.221], [7.008, 5.306, 12.618], [9.502, 5.725, 12.349], [1.142, 4.136, 0.442], [11.191, 8.311, 2.793], [9.389, 9.265, 9.554], [9.593, 11.222, 6.024], [6.533, 5.289, 4.089], [12.339, 1.469, 3.142], [4.072, 8.99, 12.037], [10.957, 10.072, 7.777], [11.393, 11.807, 9.492], [2.246, 7.392, 11.536], [2.124, 11.896, 5.623], [8.828, 7.689, 2.349], [10.741, 5.253, 8.923], [0.12, 4.376, 7.912], [0.997, 11.87, 12.493], [12.131, 1.757, 5.632], [9.08, 0.06, 9.533], [4.887, 1.114, 1.663], [3.416, 11.505, 7.777], [3.874, 9.346, 1.684], [3.443, 6.06, 2.23], [6.567, 0.23, 7.208], [1.845, 7.989, 2.296], [4.98, 12.615, 11.065], [1.472, 3.075, 5.354], [4.152, 1.869, 12.182], [1.701, 1.595, 12.257], [3.003, 11.076, 11.278], [11.939, 5.873, 2.251], [3.363, 8.563, 5.347], [5.954, 11.898, 0.491]], "Ga": [[7.581, 3.775, 9.223], [6.784, 9.228, 4.586], [4.847, 2.742, 6.17], [8.997, 11.865, 2.104], [7.484, 2.011, 3.812], [11.715, 6.371, 5.742]], "S": [[6.519, 2.625, 1.835], [1.421, 9.752, 5.324], [4.709, 10.209, 4.678], [6.561, 7.059, 11.248], [5.772, 0.901, 5.046], [11.842, 4.73, 4.161], [0.802, 6.318, 7.076], [7.057, 5.735, 8.239], [9.862, 5.939, 7.014], [6.876, 3.446, 11.365], [11.111, 11.408, 1.305], [8.024, 12.583, 0.164], [5.195, 7.499, 2.005], [7.699, 10.172, 6.471], [2.788, 1.944, 6.768], [1.753, 2.038, 3.325], [7.807, 9.794, 2.562], [7.316, 7.096, 5.192], [0.073, 12.545, 6.425], [9.799, 3.211, 9.057], [5.437, 8.612, 8.661], [10.899, 10.189, 10.985], [11.067, 8.44, 4.998], [9.288, 0.642, 3.713], [7.846, 10.964, 9.632], [12.757, 4.661, 11.396], [5.966, 2.279, 8.177], [8.03, 3.884, 4.999], [1.674, 11.623, 1.815], [0.763, 8.051, 0.299], [9.297, 7.92, 0.148], [10.017, 4.832, 1.576], [4.67, 4.833, 5.337], [1.342, 1.828, 10.056]]}}, "structure_relaxed_by_dft": {"cubic_cell_side_angstrom": 12.791, "positions_angstrom": {"As": [[12.409, 11.743, 3.042], [9.344, 0.591, 7.1], [3.588, 9.21, 7.944], [5.372, 6.564, 9.441], [3.017, 5.269, 12.788], [1.406, 4.116, 9.986], [1.812, 10.627, 9.199], [6.713, 5.261, 12.652], [9.217, 5.665, 12.278], [0.812, 4.148, 0.581], [11.153, 8.19, 2.569], [9.491, 9.209, 9.424], [9.828, 11.186, 5.973], [6.521, 5.311, 4.138], [12.392, 1.481, 3.071], [4.062, 8.798, 11.89], [11.101, 9.979, 7.73], [11.613, 11.662, 9.451], [2.162, 7.226, 11.47], [2.366, 12.081, 5.72], [8.714, 7.709, 2.194], [10.716, 5.384, 8.964], [12.73, 4.281, 7.965], [0.767, 12.073, 12.466], [12.327, 1.82, 5.552], [9.36, 0.039, 9.549], [4.74, 0.794, 1.862], [3.606, 11.681, 7.913], [3.906, 9.257, 1.539], [3.051, 6.056, 2.309], [6.895, 0.135, 7.192], [1.703, 8.197, 2.12], [4.753, 12.508, 11.175], [1.692, 3.081, 5.145], [4.077, 1.696, 12.442], [1.639, 1.622, 12.335], [2.787, 10.987, 11.444], [11.685, 5.723, 2.07], [3.448, 8.695, 5.374], [5.947, 11.748, 0.475]], "Ga": [[7.551, 3.91, 9.241], [6.912, 9.234, 4.573], [5.011, 2.713, 6.338], [8.983, 11.996, 1.983], [7.487, 2.052, 3.788], [11.789, 6.365, 5.702]], "S": [[6.221, 2.476, 1.968], [1.589, 9.892, 5.394], [4.81, 10.223, 4.586], [6.172, 7.204, 11.535], [5.952, 0.879, 5.186], [11.974, 4.778, 4.025], [0.821, 6.151, 7.075], [7.266, 6.007, 8.461], [9.96, 6.105, 7.002], [6.315, 3.689, 11.146], [11.031, 11.328, 1.314], [7.928, 12.691, 0.116], [4.923, 7.353, 2.27], [7.76, 10.359, 6.36], [2.87, 2.012, 6.773], [1.88, 1.81, 3.221], [7.826, 9.819, 2.515], [7.35, 7.137, 5.245], [0.274, 12.66, 6.457], [9.717, 3.348, 9.234], [5.622, 8.741, 8.717], [11.108, 9.972, 10.849], [11.471, 8.383, 4.733], [9.232, 0.635, 3.675], [8.092, 10.987, 9.714], [12.528, 4.552, 11.471], [6.198, 2.203, 8.272], [8.143, 3.923, 4.858], [1.529, 11.631, 1.737], [0.714, 8.093, 0.131], [9.31, 7.867, 12.788], [9.678, 4.763, 1.538], [4.765, 4.764, 5.519], [1.317, 1.823, 10.126]]}}, "run_times": ["a learned potential's quench at 0.5 K/ps in LAMMPS, 4 melts to a run, 4 runs (400 atoms): 8,816 to 9,483 s each on 4 vCPUs (AMD EPYC).", "a learned potential's quench of 6 small cells in LAMMPS (80 atoms): 306 s on 4 vCPUs (AMD EPYC).", "r²SCAN-D3 relaxation, 6 runs (78 to 80 atoms): 108 to 308 s each on 16 vCPUs (AMD EPYC, Intel Xeon).", "r²SCAN-D3 single point, 6 runs (78 to 80 atoms): 7 to 16 s each on 16 vCPUs (AMD EPYC, Intel Xeon).", "HSE06 single point, 6 runs (78 to 80 atoms): 20 to 50 s each on 16 vCPUs (AMD EPYC, Intel Xeon)."]}